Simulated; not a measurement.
{"property": "nucleation of a metal on a surface: a small cluster, flat against heaped", "metal": "Mo", "atoms": 6, "substrate": "monolayer 1T-SnS₂", "series": ["Mo clusters on monolayer 1T-SnS₂, by the number of atoms", "Clusters of 6 atoms on monolayer 1T-SnS₂, by the metal", "Clusters of 6 Mo atoms, by the substrate"], "slab": "It's one free-standing layer. Its cell has 48 atoms.", "method": "Plane-wave PAW DFT, with a dipole correction, a 2×2 k-mesh and 0.03 eV of Gaussian smearing, from which the energies are extrapolated to none. r²SCAN+rVV10 (cutoff 450 eV) chose the structures. PBEsol (420 eV) and rev-vdW-DF2 (420 eV) relaxed those again wherever they give a value, with no wider search. Each of these has its own lattice constant. HSE06+D3(BJ) (420 eV) gives single points on r²SCAN+rVV10's structures. In the DFT code each final energy had a search for lower electronic states with collinear spins, which doesn't try every magnetic order. There is no spin–orbit, zero-point or thermal term, and no vibrations were calculated. The free atom is in each method's lowest state, which needn't be the real atom's.", "search": "The learned potentials PET-MAD-S v1.6.0 and PET-OMat-S v1.0.0 (with D3) and a third one relaxed 598 random, grown and altered starts, some of them as deep as the lone adatom, and any that split or came within 4.3 Å of its periodic image was dropped. r²SCAN+rVV10 at 450 eV on a 1×1 k-mesh shifted off Γ began to relax 26 of their low structures, and went on with 7, of which 4 had the full settings. A potential also chose some of the relaxations' steps, but every structure here ends on DFT's own forces (at most 0.06 eV/Å, or 0.08 in the other relaxed methods). The lone adatom was relaxed from a structure that another search had found.", "definitions": "A cluster is heaped if an atom sits on top of others, or stands over 1.2 Å above one and clearly further from the slab, so an upright one counts. Any other is called flat, and can be tilted, puckered or even three-dimensional. Either may be a saddle. One under which a bond of the slab has parted counts apart, as reacted. Reactions, alloying and defects weren't searched for. But for their difference, the energies are of the lower of flat and heaped, and a positive binding is a gain.", "known_errors": "This method missed our own marks against measurements. In r²SCAN+rVV10, dimers' binding on metals had a median error of 47% (0.09 eV; always guessing the measured median gives 34%), too strong in 6 of 14, with the right sign in 10 of 11 changes over 0.1 eV. Lone atoms' binding, nearly all on metals, had a median error of 26% (0.53 eV; always guessing the measured median gives 15%), too strong in 21 of 26, with the right sign in 48 of 62 changes over 0.1 eV. Whether the flat cluster of six is the lower gave the observed wetting in 50 of 59 pairs, and wrongly said 'wets' in 9 and 'does not wet' in 0, while guessing that metals alone are wetted gets 50. No nitride, silica or passivated face was among these. A search of twice the effort from another seed, on 25 random pairs of this sort, ended over 0.1 eV lower for 8 of 129 structures and as much higher for 1 (by at most 1.2 eV, or 11% of that one's binding against free atoms). It found 6 forms that the first hadn't, and missed 3. With a denser mesh (and a metal one layer thicker) or a wider sheet, the binding per atom of 12 clusters of four against free atoms moved by at most 0.09 eV (2%). Heaped less flat moved by at most 0.11 eV (10% of its mean size), but for one case whose new search missed the lowest heap, by 2.0 eV.", "doubts": ["Some of these results are doubtful; see the notes after them."], "note": "Its flat form's atoms differ in height by 1.5 Å, so that form isn't a level layer.", "energies_eV": {"heaped less flat, for the whole cluster (positive if flat is lower)": {"r²SCAN+rVV10": -1.98, "PBEsol": -1.81, "HSE06+D3(BJ)": -1.77}, "binding per atom, against lone adatoms": {"r²SCAN+rVV10": -0.39, "PBEsol": -0.47, "rev-vdW-DF2": -0.58, "HSE06+D3(BJ)": -0.39}, "energy per atom over the bulk metal": {"r²SCAN+rVV10": 2.02, "PBEsol": 1.77, "rev-vdW-DF2": 1.69}, "binding per atom, against free atoms": {"r²SCAN+rVV10": 3.96, "PBEsol": 5.35, "rev-vdW-DF2": 5.07, "HSE06+D3(BJ)": 3.93}}, "agreement_on_the_sign": {"heaped less flat, for the whole cluster (positive if flat is lower)": "all 3 methods agree", "binding per atom, against lone adatoms": "all 4 methods agree"}, "changes_of_form": ["In rev-vdW-DF2 the flat cluster reacted with the surface."], "reacted_over_the_lowest_intact_in_r²SCAN+rVV10_eV": -8.17, "structures_in_r²SCAN+rVV10": {"surface_cell_ang": [[14.62, 0.0], [7.31, 12.66]], "flat": {"shape": "planar", "raised_atoms": 0, "distances_between_neighbours_ang": [2.18, 2.36, 2.39, 2.67, 2.77, 2.79, 2.79, 2.92, 2.97], "each_atom's_nearest_in_the_slab_ang": ["S 2.34, S 2.45, S 2.65", "S 2.29, S 2.51, S 2.56", "S 2.36", "S 2.53, S 2.89", "S 2.34, S 2.44", "S 2.32, S 2.38, S 2.42, S 2.46"], "heights_over_the_clean_slab's_highest_atom_but_H_ang": [1.06, 1.22, 1.72, 1.84, 1.37, 0.31], "largest_move_of_a_slab_atom_but_H_ang": 1.28, "bader_charge_e": 3.6, "atoms'_Hirshfeld_moments_muB": [0.6, 1.3, -1.1, 1.5, -0.6, -0.4], "moment_of_the_cell_muB": 2.0, "highest_filled_and_lowest_empty_level_on_the_mesh_from_the_vacuum_eV": [-4.57, -4.46], "binding_within_the_cluster_lifted_off_and_frozen_eV": 11.6, "binding_of_that_frozen_cluster_to_the_slab_eV": 10.2, "distance_to_its_periodic_image_ang": 9.4, "atoms_from_its_middle_ang": ["Mo -0.59 -0.26 -0.19", "Mo 1.87 -1.83 -0.03", "Mo 1.54 0.48 0.47", "Mo -0.13 2.56 0.59", "Mo -2.19 2.00 0.11", "Mo -0.50 -2.95 -0.94"], "nearest_slab_atoms_ang": ["S 0.76 -1.29 -1.96", "S -1.10 1.32 -1.84", "S 2.42 1.37 -1.54", "S -1.27 -5.20 -0.99", "S 1.61 -4.11 -1.17", "S -2.84 4.05 -1.05", "S -2.61 -1.70 -1.12", "S 4.16 -1.60 -1.03", "S 0.59 4.28 -1.12", "Sn -1.13 -3.01 -3.59", "S -4.59 1.27 -1.23"]}, "heaped": {"shape": "three-dimensional", "raised_atoms": 1, "distances_between_neighbours_ang": [2.41, 2.41, 2.43, 2.43, 2.47, 2.47, 2.47, 2.86, 2.86, 2.92, 3.02], "each_atom's_nearest_in_the_slab_ang": ["S 3.17", "S 2.50, S 2.50", "S 2.29, S 2.47, S 2.47", "S 2.40, S 2.53, S 2.71", "S 2.40, S 2.53, S 2.72", "S 2.29, S 2.47, S 2.47"], "heights_over_the_clean_slab's_highest_atom_but_H_ang": [2.82, 1.8, 0.48, 1.53, 1.53, 0.48], "largest_move_of_a_slab_atom_but_H_ang": 0.91, "bader_charge_e": 3.25, "atoms'_Hirshfeld_moments_muB": [-0.3, 0.7, -0.2, 1.0, 1.1, -0.2], "moment_of_the_cell_muB": 2.0, "highest_filled_and_lowest_empty_level_on_the_mesh_from_the_vacuum_eV": [-4.3, -4.23], "binding_within_the_cluster_lifted_off_and_frozen_eV": 12.99, "binding_of_that_frozen_cluster_to_the_slab_eV": 10.8, "distance_to_its_periodic_image_ang": 10.7, "atoms_from_its_middle_ang": ["Mo 0.00 0.16 1.38", "Mo 0.00 -2.09 0.36", "Mo -1.46 -0.60 -0.96", "Mo -1.51 1.56 0.09", "Mo 1.51 1.57 0.09", "Mo 1.46 -0.60 -0.96"], "nearest_slab_atoms_ang": ["S 0.00 1.00 -1.69", "S -3.66 0.51 -1.19", "S -1.74 -3.05 -1.15", "S 3.66 0.51 -1.19", "S 1.74 -3.05 -1.16", "S 1.85 3.47 -1.54", "S -1.85 3.47 -1.54", "Sn -1.81 -0.74 -3.69", "Sn 1.81 -0.74 -3.68"]}, "reacted": {"shape": "three-dimensional", "distances_between_neighbours_ang": [2.53, 2.54, 2.55, 2.66, 2.75, 2.81, 2.86, 2.95, 2.96, 3.08, 3.3, 3.3], "each_atom's_nearest_in_the_slab_ang": ["S 2.44, S 2.47", "S 2.12, S 2.31, S 2.31, S 2.35", "S 2.35, S 2.45, S 2.45, S 2.48", "S 2.43, S 2.45, S 2.70, Sn 2.70, Sn 2.76", "S 2.24, S 2.33, S 2.40", "S 2.39, S 2.48, S 2.51, S 2.59"], "heights_over_the_clean_slab's_highest_atom_but_H_ang": [-0.76, 1.9, 1.41, -0.89, -0.22, 0.52], "slab_bonds_parted": {"S–Sn": 18}, "largest_move_of_a_slab_atom_but_H_ang": 5.11, "bader_charge_e": 5.42, "atoms'_Hirshfeld_moments_muB": [0.0, 0.5, -0.1, 0.2, 0.8, 0.2], "moment_of_the_cell_muB": 2.0, "highest_filled_and_lowest_empty_level_on_the_mesh_from_the_vacuum_eV": [-5.62, -5.11], "distance_to_its_periodic_image_ang": 10.5, "atoms_from_its_middle_ang": ["Mo 1.10 -0.34 -1.09", "Mo 1.91 -0.77 1.57", "Mo -0.74 0.45 1.08", "Mo -1.64 -0.10 -1.22", "Mo -0.04 2.70 -0.54", "Mo -0.59 -1.94 0.20"], "nearest_slab_atoms_ang": ["S 3.68 -0.90 2.72", "S -0.19 4.84 0.11", "S 1.83 -2.42 -0.04", "S -0.08 -1.37 2.59", "S -2.18 1.96 -0.01", "S 1.53 1.35 0.65", "S -2.70 -0.98 0.78", "S -1.71 -4.25 -0.14", "S -1.72 -0.27 -3.91", "Sn -4.06 0.55 -2.24", "Sn -1.66 -2.53 -2.54", "Sn -1.44 3.44 -2.82", "Sn 2.03 3.87 -1.98", "Sn 1.74 -2.05 -3.24", "Sn 0.51 0.77 -3.63", "Sn 3.62 0.66 -1.98"]}}, "states_in_HSE06+D3(BJ)": {"flat": {"moment_of_the_cell_muB": 2.0, "highest_filled_and_lowest_empty_level_on_the_mesh_from_the_vacuum_eV": [-4.62, -4.26]}, "heaped": {"moment_of_the_cell_muB": 2.0, "highest_filled_and_lowest_empty_level_on_the_mesh_from_the_vacuum_eV": [-4.3, -4.05]}, "clean slab": {"band_edges_from_the_vacuum_on_a_3x3_mesh_through_Gamma_eV": [-7.41, -4.94]}, "D3's_part_of_heaped_less_flat_which_can_jump_with_coordination_eV": 0.11}, "lone_adatom": {"binding_against_the_free_atom_eV": {"r²SCAN+rVV10": 4.35, "PBEsol": 5.82, "rev-vdW-DF2": 5.65, "HSE06+D3(BJ)": 4.32}, "in_r²SCAN+rVV10": {"each_atom's_nearest_in_the_slab_ang": ["S 2.26, S 2.26, S 2.26"], "heights_over_the_clean_slab's_highest_atom_but_H_ang": [-0.12], "largest_move_of_a_slab_atom_but_H_ang": 0.97, "bader_charge_e": 1.08, "atoms'_Hirshfeld_moments_muB": [0.0], "moment_of_the_cell_muB": 0.0, "highest_filled_and_lowest_empty_level_on_the_mesh_from_the_vacuum_eV": [-6.72, -5.35]}}, "free_atom's_unpaired_electrons": {"r²SCAN+rVV10": 6.0, "PBEsol": 6.0, "rev-vdW-DF2": 6.0, "HSE06+D3(BJ)": 6.0}, "bulk_metal_cohesive_energy_eV": {"r²SCAN+rVV10": 5.99, "PBEsol": 7.12, "rev-vdW-DF2": 6.76}, "clean_slab_in_r²SCAN+rVV10": {"band_edges_from_the_vacuum_on_a_3x3_mesh_through_Gamma_eV": [-7.12, -5.16]}, "other_runs": "Those of the lone adatom, the clean slab and the other references are in this pair's record of two atoms, and each smaller cluster's in its own.", "notes_on_the_results": {"doubts": ["With 2 Mo, a flat structure that was about 2.2 eV lower on the rough settings didn't keep that form as it was relaxed further. So the flat one that is left lies high, and the energies that would rest on it are left out.", "With 3 Mo, a flat structure that was about 2.7 eV lower on the rough settings didn't keep that form as it was relaxed further. So the flat one that is left lies high, and the energies that would rest on it are left out.", "With 3 Mo, a heaped structure that was about 2.2 eV lower on the rough settings didn't keep that form as it was relaxed further. So the heaped one that is left lies high, and the energies that would rest on it are left out.", "With 5 Mo, a heaped structure that was about 0.9 eV lower on the rough settings didn't keep that form as it was relaxed further. So the heaped one that is left lies high, and the energies that would rest on it are left out.", "With 5 Mo a learned potential gave a lower structure that came too near its periodic image, such as an endless chain, so a larger cell may hold a lower and longer shape.", "With 2, 3, 4, 5 and 6 Mo a reacted structure lies lower in r²SCAN+rVV10, so the intact ones that the energies use are only metastable.", "The program questioned the state or energy of the flat cluster in HSE06+D3(BJ) (unconfirmed_state), the heaped cluster in PBEsol (reoriented_spins) and the heaped cluster in rev-vdW-DF2 (reoriented_spins)."]}, "run_times": ["relaxations with a learned potential, and not DFT, 5 runs (54 atoms): 1 to 43 s each on one shared H100.", "search for a cluster's structures on the learned potential PET-MAD-S v1.6.0 (54 atoms): 476 s on 8 vCPUs (Intel Xeon).", "search for a cluster's structures on the learned potential PET-OMat-S v1.0.0 (54 atoms): 439 s on 8 vCPUs (AMD EPYC).", "r²SCAN+rVV10 points of a first look at a cluster, in the DFT code, 11 runs (54 atoms): 217 to 1,167 s each on 8 vCPUs (AMD EPYC, AMD EPYC 9755, Intel Xeon).", "r²SCAN+rVV10 points of a first look at a cluster (first steps chosen on PET-MAD-S v1.6.0, corrected to them), in the DFT code, 8 runs (54 atoms): 212 to 1,743 s each on 8 vCPUs (AMD EPYC, Intel Xeon).", "r²SCAN+rVV10 points of a first look at a cluster (first steps chosen on PET-OMat-S v1.0.0, corrected to them), in the DFT code, 5 runs (54 atoms): 351 to 1,208 s each on 8 vCPUs (AMD EPYC, Intel Xeon).", "r²SCAN+rVV10 points that relax a cluster, in the DFT code, 4 runs (54 atoms): 318 to 862 s each on 8 vCPUs (AMD EPYC, Intel Xeon).", "r²SCAN+rVV10 points that relax a cluster (first steps chosen on PET-OMat-S v1.0.0, corrected to them), in the DFT code (54 atoms): 86 s on 8 vCPUs (AMD EPYC).", "r²SCAN+rVV10 points that relax a cluster, with the search for lower states, in the DFT code, 2 runs (54 atoms): 1,102 to 2,103 s each on 16 vCPUs (AMD EPYC 9755, Intel Xeon).", "r²SCAN+rVV10 points that relax a cluster, with the search for lower states (first steps chosen on PET-OMat-S v1.0.0, corrected to them), in the DFT code (54 atoms): 402 s on 16 vCPUs (AMD EPYC).", "search for a cluster's structures at the lone adatom's depth, on the learned potential PET-MAD-S v1.6.0 (54 atoms): 134 s on 16 vCPUs (Intel Xeon).", "search for a cluster's structures at the lone adatom's depth, on the learned potential PET-OMat-S v1.0.0 (54 atoms): 102 s on 16 vCPUs (Intel Xeon).", "r²SCAN+rVV10 points of a first look at a cluster (first steps chosen on PET-MAD-S v1.6.0, corrected to them), in the DFT code (54 atoms): 23 s on one H100.", "r²SCAN+rVV10 points of a first look at a cluster (first steps chosen on PET-OMat-S v1.0.0, corrected to them), in the DFT code (54 atoms): 37 s on one H100.", "r²SCAN+rVV10 points that relax a cluster (first steps chosen on PET-MAD-S v1.6.0, corrected to them), in the DFT code (54 atoms): 22 s on one H100.", "r²SCAN+rVV10 points that relax a cluster (first steps chosen on PET-OMat-S v1.0.0, corrected to them), in the DFT code (54 atoms): 23 s on one H100.", "r²SCAN+rVV10 points that relax a cluster, with the search for lower states (first steps chosen on PET-OMat-S v1.0.0, corrected to them), in the DFT code (54 atoms): 40 s on one H100.", "PBEsol points that relax a cluster, with the search for lower states, in the DFT code, 2 runs (54 atoms): 649 to 1,166 s each on 16 vCPUs (AMD EPYC, Intel Xeon).", "rev-vdW-DF2 points that relax a cluster, with the search for lower states, in the DFT code, 4 runs (54 atoms): 424 to 1,226 s each on 16 vCPUs (AMD EPYC, Intel Xeon).", "HSE06+D3(BJ) single point of a cluster on its slab, with the search for lower states, in the DFT code, 2 runs (54 atoms): 3,047 to 3,895 s each on 32 vCPUs (AMD EPYC 9755, Intel Xeon).", "r²SCAN+rVV10 single points of a cluster lifted off its slab, with the search for lower states, in the DFT code, 2 runs (6 atoms): 791 to 1,620 s each on 8 vCPUs (Intel Xeon)."]}